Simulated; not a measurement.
{"property": "nucleation of a metal on a surface: a small cluster, flat against heaped", "metal": "Re", "atoms": 4, "substrate": "Pt(111)", "series": ["Re clusters on Pt(111), by the number of atoms", "Clusters of 4 atoms on Pt(111), by the metal", "Clusters of 4 Re atoms, by the substrate"], "slab": "The slab was cut from the bulk crystal, and its lowest 32 atoms are held. Its cell has 64 atoms.", "method": "Plane-wave PAW DFT, with a dipole correction, a 3×3 k-mesh and 0.15 eV of Gaussian smearing, from which the energies are extrapolated to none. r²SCAN+rVV10 (cutoff 570 eV) chose the structures. RPBE (420 eV) and PBEsol (420 eV) relaxed those again wherever they give a value, with no wider search. Each of these has its own lattice constant. In the DFT code each final energy had a search for lower electronic states with collinear spins, which doesn't try every magnetic order. There is no spin–orbit, zero-point or thermal term, and no vibrations were calculated. The free atom is in each method's lowest state, which needn't be the real atom's.", "search": "The learned potentials PET-MAD-S v1.6.0 and PET-OMat-S v1.0.0 (with D3) relaxed 200 random, grown and altered starts, and any that split or came within 4.3 Å of its periodic image was dropped. r²SCAN+rVV10 at 450 eV on a 2×2 k-mesh shifted off Γ began to relax 12 of their low structures, and went on with 7, of which 3 had the full settings. A potential also chose some of the relaxations' steps, but every structure here ends on DFT's own forces (at most 0.06 eV/Å, or 0.08 in the other relaxed methods).", "definitions": "A cluster is heaped if an atom sits on top of others, or stands over 1.2 Å above one and clearly further from the slab, so an upright one counts. Any other is called flat, and can be tilted, puckered or even three-dimensional. Either may be a saddle. One under which a bond of the slab has parted counts apart, as reacted. Reactions, alloying and defects weren't searched for. But for their difference, the energies are of the lower of flat and heaped, and a positive binding is a gain.", "known_errors": "This method missed our own marks against measurements. In r²SCAN+rVV10, dimers' binding on metals had a median error of 47% (0.09 eV; always guessing the measured median gives 34%), too strong in 6 of 14, with the right sign in 10 of 11 changes over 0.1 eV. Lone atoms' binding, nearly all on metals, had a median error of 26% (0.53 eV; always guessing the measured median gives 15%), too strong in 21 of 26, with the right sign in 48 of 62 changes over 0.1 eV. Whether the flat cluster of six is the lower gave the observed wetting in 50 of 59 pairs, and wrongly said 'wets' in 9 and 'does not wet' in 0, while guessing that metals alone are wetted gets 50. No nitride, silica or passivated face was among these. A search of twice the effort from another seed, on 25 random pairs of this sort, ended over 0.1 eV lower for 8 of 129 structures and as much higher for 1 (by at most 1.2 eV, or 11% of that one's binding against free atoms). It found 6 forms that the first hadn't, and missed 3. With a denser mesh (and a metal one layer thicker) or a wider sheet, the binding per atom of 12 clusters of four against free atoms moved by at most 0.09 eV (2%). Heaped less flat moved by at most 0.11 eV (10% of its mean size), but for one case whose new search missed the lowest heap, by 2.0 eV.", "doubts": ["Some of these results are doubtful; see the notes after them."], "energies_eV": {"heaped less flat, for the whole cluster (positive if flat is lower)": {"r²SCAN+rVV10": 1.19, "RPBE": 0.79, "PBEsol": 1.07}, "binding per atom, against lone adatoms": {"r²SCAN+rVV10": 1.06, "RPBE": 0.94, "PBEsol": 1.22}, "binding of the last atom, against a lone adatom": {"r²SCAN+rVV10": 1.7, "RPBE": 1.54, "PBEsol": 1.91}, "energy per atom over the bulk metal": {"r²SCAN+rVV10": 1.69, "RPBE": 1.58, "PBEsol": 1.77}, "binding per atom, against free atoms": {"r²SCAN+rVV10": 6.27, "RPBE": 5.46, "PBEsol": 7.01}, "binding against two clusters, of 2 and 2 atoms": {"r²SCAN+rVV10": 2.24, "RPBE": 2.09, "PBEsol": 2.58}}, "agreement_on_the_sign": {"heaped less flat, for the whole cluster (positive if flat is lower)": "all 3 methods agree", "binding per atom, against lone adatoms": "all 3 methods agree"}, "structures_in_r²SCAN+rVV10": {"surface_cell_ang": [[11.1, 0.0], [5.55, 9.62]], "flat": {"shape": "planar", "raised_atoms": 0, "distances_between_neighbours_ang": [2.34, 2.34, 2.45, 2.45, 2.71], "each_atom's_nearest_in_the_slab_ang": ["Pt 2.54, Pt 2.54, Pt 2.71", "Pt 2.50, Pt 2.65, Pt 2.69", "Pt 2.50, Pt 2.65, Pt 2.69", "Pt 2.54, Pt 2.65, Pt 2.65"], "heights_over_the_clean_slab's_highest_atom_but_H_ang": [2.01, 1.99, 1.99, 2.08], "largest_move_of_a_slab_atom_but_H_ang": 0.23, "bader_charge_e": 1.59, "atoms'_Hirshfeld_moments_muB": [1.2, 0.5, 0.5, 0.0], "moment_of_the_cell_muB": -1.9, "work_function_eV": 4.94, "binding_within_the_cluster_lifted_off_and_frozen_eV": 11.02, "binding_of_that_frozen_cluster_to_the_slab_eV": 14.05, "distance_to_its_periodic_image_ang": 7.9, "atoms_from_its_middle_ang": ["Re -1.74 -1.00 -0.01", "Re 0.71 -1.16 -0.03", "Re -0.65 1.19 -0.03", "Re 1.68 0.97 0.06"], "nearest_slab_atoms_ang": ["Pt -0.80 2.88 -1.87", "Pt 2.09 -2.13 -1.87", "Pt -2.30 0.44 -2.02", "Pt -0.77 -2.21 -2.02", "Pt 0.65 0.38 -2.19", "Pt 2.01 2.80 -1.82", "Pt 3.44 0.34 -1.82", "Pt -3.51 -2.03 -1.79"]}, "heaped": {"shape": "three-dimensional", "raised_atoms": 1, "distances_between_neighbours_ang": [2.38, 2.38, 2.38, 2.53, 2.53, 2.53], "each_atom's_nearest_in_the_slab_ang": ["Pt 2.53, Pt 2.53, Pt 2.65", "Pt 2.53, Pt 2.53, Pt 2.65", "Pt 2.53, Pt 2.53, Pt 2.65", "Pt 4.08"], "heights_over_the_clean_slab's_highest_atom_but_H_ang": [1.95, 1.95, 1.95, 3.83], "largest_move_of_a_slab_atom_but_H_ang": 0.25, "bader_charge_e": 1.5, "atoms'_Hirshfeld_moments_muB": [0.6, 0.6, 0.6, -0.1], "moment_of_the_cell_muB": 1.5, "work_function_eV": 4.52, "binding_within_the_cluster_lifted_off_and_frozen_eV": 10.58, "binding_of_that_frozen_cluster_to_the_slab_eV": 13.3, "distance_to_its_periodic_image_ang": 8.6, "atoms_from_its_middle_ang": ["Re -1.27 -0.73 -0.47", "Re 1.27 -0.73 -0.47", "Re 0.00 1.46 -0.47", "Re 0.00 0.00 1.41"], "nearest_slab_atoms_ang": ["Pt -2.85 0.03 -2.29", "Pt -1.40 -2.49 -2.29", "Pt -1.45 2.46 -2.29", "Pt 1.41 -2.49 -2.29", "Pt 1.45 2.46 -2.29", "Pt 2.86 0.03 -2.29", "Pt 0.00 0.00 -2.67"]}}, "lone_adatom": {"binding_against_the_free_atom_eV": {"r²SCAN+rVV10": 5.21, "RPBE": 4.52, "PBEsol": 5.79}, "in_r²SCAN+rVV10": {"each_atom's_nearest_in_the_slab_ang": ["Pt 2.32, Pt 2.32, Pt 2.32"], "heights_over_the_clean_slab's_highest_atom_but_H_ang": [1.5], "largest_move_of_a_slab_atom_but_H_ang": 0.32, "bader_charge_e": 0.74, "atoms'_Hirshfeld_moments_muB": [1.1], "moment_of_the_cell_muB": -1.6, "work_function_eV": 5.28}}, "free_atom's_unpaired_electrons": {"r²SCAN+rVV10": 5.0, "RPBE": 5.0, "PBEsol": 5.0}, "bulk_metal_cohesive_energy_eV": {"r²SCAN+rVV10": 7.96, "RPBE": 7.04, "PBEsol": 8.79}, "clean_slab_in_r²SCAN+rVV10": {"work_function_eV": 5.83}, "other_runs": "Those of the lone adatom, the clean slab and the other references are in this pair's record of two atoms, and each smaller cluster's in its own.", "notes_on_the_results": {"doubts": ["The program questioned the state or energy of the flat cluster of 3 in r²SCAN+rVV10 (unconfirmed_state), the heaped cluster in r²SCAN+rVV10 (unconfirmed_state) and the clean slab in r²SCAN+rVV10 (unconfirmed_nonmagnetic_state)."]}, "run_times": ["search for a cluster's structures on the learned potential PET-MAD-S v1.6.0 (68 atoms): 425 s on 8 vCPUs (AMD EPYC).", "search for a cluster's structures on the learned potential PET-OMat-S v1.0.0 (68 atoms): 159 s on 8 vCPUs (Intel Xeon).", "r²SCAN+rVV10 points of a first look at a cluster (first steps chosen on PET-MAD-S v1.6.0, corrected to them), in the DFT code, 6 runs (68 atoms): 23 to 27 s each on one H100.", "r²SCAN+rVV10 points of a first look at a cluster (first steps chosen on PET-OMat-S v1.0.0, corrected to them), in the DFT code, 6 runs (68 atoms): 21 to 28 s each on one H100.", "r²SCAN+rVV10 points that relax a cluster (first steps chosen on PET-MAD-S v1.6.0, corrected to them), in the DFT code, 3 runs (68 atoms): 25 to 41 s each on one H100.", "r²SCAN+rVV10 points that relax a cluster (first steps chosen on PET-OMat-S v1.0.0, corrected to them), in the DFT code (68 atoms): 43 s on one H100.", "r²SCAN+rVV10 points that relax a cluster, with the search for lower states (first steps chosen on PET-MAD-S v1.6.0, corrected to them), in the DFT code, 3 runs (68 atoms): 77 to 143 s each on one H100.", "RPBE points that relax a cluster, with the search for lower states (first steps chosen on PET-MAD-S v1.6.0, corrected to them), in the DFT code, 2 runs (68 atoms): 43 to 57 s each on one H100.", "PBEsol points that relax a cluster, with the search for lower states (first steps chosen on PET-MAD-S v1.6.0, corrected to them), in the DFT code, 2 runs (68 atoms): 39 to 48 s each on one H100.", "r²SCAN+rVV10 single points of a cluster lifted off its slab, with the search for lower states, in the DFT code, 2 runs (4 atoms): 18 to 24 s each on one H100."]}